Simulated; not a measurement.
{"formula": "Fr2EuCl4", "space_group": "I4/mmm", "property": "orbital make-up of the electronic states", "method": {"name": "r²SCAN+rVV10, with Löwdin's projections of the states", "program": "our DFT code", "known_error": "In our tests on 61 crystals, our DFT code and VASP agreed within 0.05 eV on a centre and 1 point on a share nine times in ten, but another choice of orbitals often changes a share by 10 to 60% of itself, and typically moves a centre by 0.1 eV, or by 0.3 for an early metal's d and 0.7 for a metal's p."}, "notes": ["Our DFT code projects the states on free atoms' orbitals, made orthogonal by Löwdin's method, and our own script averages over energy, so counts and shares are approximate.", "A shell's centre is the mean energy of the middle 80% of its filled states, over all its element's atoms, and its marks are the means around their 10% and 90% points. Its count includes its share of the bonds, so a formally empty shell has one too.", "Energies are from the valence-band top, and states are counted down to −12 eV, or −17 for Eu 5d and Cl 3p. A shell may have gaps between its marks, so its centre is a mean and needn't be a level. Weight in a distant band can pull a mark far out, and the centre too.", "The shares of the highest filled and the lowest empty state are means over any states that are degenerate with them. Those within 0.3 eV can differ, since a flatter band nearby can outweigh that state.", "The d shell of Eu is wide enough to take in part of the neighbours' states, so its weight in the filled states can be too high.", "These states are calculated without spin–orbit coupling, which would split Eu 4f.", "The remaining notes are on the crystal's structure and ground state.", "Nearly all the compounds of Fr from which the hull is built are copies of like elements' compounds, so a missing competing phase is likelier than usual.", "r²SCAN can make the volume of a compound of divalent Eu 5% too small.", "r²SCAN puts europium's filled 4f states too high, so the real gap may be much wider than r²SCAN's.", "With spin–orbit coupling a gap in r²SCAN+rVV10 is usually too narrow, so it needn't be nearer the real one than the gap without.", "r²SCAN+rVV10 can choose the wrong magnetic order, or give one to a crystal that really has none."], "caution": "Some of these results are doubtful; see the notes after them.", "structure": {"cell": {"a": 5.551, "c": 17.573}, "sites": [["Fr", "4e", 0, 0, 0.3578], ["Eu", "2a", 0, 0, 0], ["Cl", "4c", 0, 0.5, 0], ["Cl", "4e", 0, 0, 0.1612]], "relaxed_in": "r²SCAN+rVV10", "starting_structure": "a guess, made by putting other elements into another crystal's structure, with its cell estimated from like compounds, by learned potentials and a fit to DFT's volumes"}, "values": {"filled_shells": {"Eu 5d": {"electrons_per_atom": 1.0, "centre_eV": -5.78, "lower_mark_eV": null, "upper_mark_eV": -5.0}, "Eu 4f": {"electrons_per_atom": 7.0, "centre_eV": -0.11, "lower_mark_eV": -0.2, "upper_mark_eV": 0.0}, "Cl 3p": {"electrons_per_atom": 5.6, "centre_eV": -5.24, "lower_mark_eV": -6.2, "upper_mark_eV": -4.7}}, "shares_within_0.3_eV_of_the_valence_band_top_percent": {"Eu 4f": 99, "Cl 3p": 1}, "shares_within_0.3_eV_of_the_conduction_band_bottom_percent": {"Cl 3p": 1, "Eu 5d": 1, "the rest": 98}, "shares_of_the_highest_filled_state_percent": {"Eu 4f": 97, "Cl 3p": 3}, "shares_of_the_lowest_empty_state_percent": {"Eu 5d": 1, "the rest": 99}, "other_spins_edge_below_the_valence_band_top_eV": 4.56, "other_spins_edge_above_the_conduction_band_bottom_eV": 0.05, "top_and_bottom_have_opposite_spins": false}, "ground_state": {"method": "r²SCAN+rVV10", "program": "our DFT code", "energy_above_hull_meV_per_atom": 17, "magnetic_order": "ferromagnetic", "kind_of_order_is_decided_in_this_method": false}, "notes_on_the_results": {"notes": ["Part of Eu 5d lies far down, among the s bands, which pull its lower mark down to −7.7 eV, so that isn't given as a value.", "The rest of the states lies in shells that aren't named, such as most elements' outer s, or in no orbital, as between the atoms. At the conduction-band bottom it is so large that the named shells are a poor description. Most metals' empty p shells aren't projected on, so their neighbours' counts and shares take in part of that weight.", "The remaining notes are on the crystal's structure and ground state.", "The magnetic order is undecided, since the lowest states are too close to rank with confidence."]}, "run_times": {"this_property": ["Our DFT code, r²SCAN+rVV10 single point with density of states (7 atoms, 6×6×6 k-mesh, 11×11×11 k-mesh for the density of states, spin-polarised): 79 s on 16 vCPUs (Intel Xeon)."]}}